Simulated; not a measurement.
{"formula": "Zr3NiAl2N", "space_group": "Fd-3m", "property": "plasma frequency and Fermi velocity", "method": {"name": "r²SCAN", "program": "The DFT code and BoltzTraP2 26.3.1", "known_error": "In our tests on 28 metals, its plasma frequencies missed the measured ones by 13% in the median and were mostly too high, most of all in the magnets Fe and FeSn, at 1.7 and 2.6 times the measured."}, "notes": ["BoltzTraP2 interpolated the bands from 29 irreducible k-points. The sums over the Fermi surface are at 300 K, without spin–orbit coupling. The plasma frequency is Drude's, unscreened. All electrons are taken to have one mean free path λ, which isn't calculated. Correlations that make electrons heavier are left out."], "structure": {"origin_choice": 2, "cell": {"a": 12.02}, "sites": [["Zr", "48f", 0.4351, 0.125, 0.125], ["Ni", "16c", 0, 0, 0], ["Al", "32e", 0.204, 0.204, 0.204], ["N", "16d", 0.5, 0.5, 0.5]], "relaxed_in": "r²SCAN", "starting_structure": "a guess, made by putting other elements into another crystal's structure, and relaxing or resizing it with learned potentials"}, "values": {"plasma_frequency_eV": 1.66, "rms_fermi_velocity_1e5_m_per_s": 2.64, "resistivity_times_mean_free_path_1e-16_ohm_m2": 49.3}, "ground_state": {"method": "r²SCAN", "program": "dft", "energy_above_hull_meV_per_atom": 0, "magnetic_order": "none"}, "notes_on_the_results": {"notes": ["On their own k-mesh, these sums have 0.24 states per eV and atom at the Fermi level."]}, "run_times": {"this_property": ["r²SCAN single point with band energies, 3 runs (28 atoms, 5×5×5 k-mesh): from 11 s (bands at 29 k-points) to 1.9 min (bands at 320 k-points) on 16 vCPUs, summing to 2.3 min.", "BoltzTraP2, band interpolation and Boltzmann transport, 2 runs (28 atoms, 10 bands): 3 s (16 irreducible k-points) and 3 s (29 irreducible k-points) on 4 vCPUs (AMD EPYC).", "Together these used 37 vCPU-minutes."]}}